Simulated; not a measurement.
{"film": "amorphous In–Ga–Zn oxide (In:Ga:Zn = 5:1:6)", "defect": "one H in an oxygen vacancy", "series": "Single H atoms in oxygen vacancies in amorphous In–Ga–Zn oxide (In:Ga:Zn = 5:1:6), from site to site", "method": "Plane-wave PAW DFT in our DFT code, at the one k-point (¼, ¼, ¼) and at the film's own fixed lattice. r²SCAN found the structures, with the middle of a smooth cutoff at 330 eV in the searches and then at 540 eV. HSE06, DD-PBE0 and HISS are single points at those structures, at 510 eV. DD-PBE0 has 1/ε∞ = 0.256 of exact exchange, by the film's calculated ε∞, and HISS is a double range-separated hybrid. An even number of electrons was relaxed without spin, and then tested for a lower magnetic state in r²SCAN, but in the hybrids only at saddles with a narrow gap. \"HSE06, relaxed\" is no single point, but has each structure converged again in HSE06. At each charge DFT relaxed starting structures about the site, and for a full shell that stayed there a learned potential proposed more. The lowest form at the site was taken, which needn't be the lowest in the cell. Where hops were searched, it then settled, step by step, into any lower minimum that it reaches with its electrons kept, either over less than 0.2 eV or, if that minimum is no hop away, by a way no higher than its lowest hop. Values are for the settled form unless they say otherwise. Only forms with the H on metal were searched, and a hydroxyl beside trapped electrons may lie lower. Further electrons count as the defect's if a metal within 4.2 Å of the H has a good share of them, so their trap may be a new bond beside it. Some starts at −1 moved metals or an O by 1 to 3 Å to make room for one, and how fast such a form arises is unknown. The learned potential followed up only the first round of those starts, and only where that gave a new or lower form. A hop moves an O or H by over 1.5 Å to another site, or changes what an H is bonded to. It keeps any trapped electrons at every minimum and saddle on its way, and in r²SCAN has a barrier back of at least 0.15 eV. Its barrier is r²SCAN's highest saddle over the start, with no zero-point energy or correction for images. Where it has several, those within 0.1 eV of that one were tested too, and some lower ones, as where its prefactor is large. Its rate adds the waiting time over any of them that lengthens the wait by a quarter or more in some method. An untested one may still be the slowest. A rate is along that one way, and counts no time in any minimum but the start. A hop's end may fall further. A single hop may be undone, so these aren't the activation energies of diffusion. Climbing-image nudged elastic bands (NEBs) ran towards the likeliest neighbouring minima. A saddle was sought at each hump, and any that converged was relaxed down both sides, until saddles, or NEBs with no hump, joined the two ends, or a few rounds had run. The lowest hops found are given, with each sort of end in turn. Rates are from harmonic transition-state theory with quantum modes and no thermal expansion, times Skodje and Truhlar's tunnelling factor for a parabolic barrier. A prefactor is one saddle's rate divided by exp(−barrier/kT), so it includes the zero-point energy, which the barrier leaves out. Every method's rate has r²SCAN's prefactor, in which any other mode within 15 cm⁻¹ of zero counts as 15. The modes are the whole cell's, at the lower cutoff. Structures and charges are r²SCAN's. In, Ga and Zn count as bonded to O within 2.65, 2.35 and 2.5 Å, and to H within 2.45, 2.2 and 2.25. A bond to O is broken or made if it passes that by 0.15 Å on both sides. Coordinates are in Å from the O, the vacant site, the H or the middle of two H.", "film's_making": "The film is modelled by 7 cubic, periodic and stoichiometric cells of 162 atoms, with no surface and no hydrogen of their own. A learned potential cooled each from a melt, at 10 K/ps from 1,900 to 700 K, at no pressure. 1 more of this film's cells was dropped for beginning to crystallise. r²SCAN relaxed the cells to zero pressure, though a cube keeps a shear stress of about 1 GPa, and aged them: it put a vacancy (neutral, and +2) or a proton at each O, or a hydride beside each metal atom, relaxed, undid that and relaxed again, and kept any form that was over 0.04 eV lower with no O–O or metal–metal bond. A wider search can still find lower ones. A sputtered or ALD film isn't made so, and its structure may differ.", "known_errors": "At 34 sites r²SCAN's search was repeated with twice the effort and another seed. Of their 50 lowest barriers, 37 stayed within 0.05 eV. The rest moved by a median of 24%, and three several-fold, mostly as the defect began in another form. At the full cutoff and with opposite finite differences, 12 hops' r²SCAN prefactors moved by 0.08 of a decade (root mean square; 20%), but the harmonic approximation itself wasn't tested. Converged again in cells eight times as large, in r²SCAN at the lower cutoff, 61 barriers moved by 0.10 eV (root mean square; 12% of their mean), and most where the defect rearranges the film widely. Nine more had saddles whose filled level lay over r²SCAN's conduction edge or within 0.3 eV of it, and at least four of those ionised. Even with their electrons kept at the defect, the nine fell by 25% on average (17% in HSE06 at those structures), and two by over 75%. At the same structures, 31 r²SCAN barriers differed in VASP by 0.05 eV (root mean square; 6%). Against the RPA at the same structures, 36 barriers of defects with H were on average 12% lower in r²SCAN, and 7 to 8% in HSE06 and DD-PBE0, while HISS's scattered by 12%. For 24 of bare vacancies, the root mean square difference was 5% in HSE06 and DD-PBE0, 10% in r²SCAN and 14% in HISS.", "lab_check": "We found no measured barrier or rate that is known to be this defect's, so these values are unchecked. Models of films' anneals and transistors' drift that were built on like calculations have missed their tests against measurements.", "cell": {"atoms": "In30 Ga6 Zn36 O90", "side_Å": 12.73, "film's_density_g/cm³": 6.14}, "site": "cell 7, site 101 (In2Zn2), an O that was chosen at random, apart from its cell's others", "charges": [{"charge": "+1", "start": {"vacant_O_site_in_the_perfect_film": {"its_metals_(and_how_many_O_each_has)": "In at 2.03 Å (5 O), Zn at 2.05 Å (5 O), In at 2.09 Å (5 O), Zn at 2.44 Å (6 O)", "Bader_charge_e": -1.28, "electron's_potential_energy_over_the_mean_at_O_eV": 0.3}, "hydrogen_is": "H on metal", "hydrogen": [{"nearest_O_Å": 2.451, "its_metals": "In at 1.77 Å (4 O), In at 2.05 Å (5 O), Zn at 2.22 Å (4 O)", "Bader_charge_e": -0.43}]}, "search": "50 relaxations at neighbouring places, 35 NEBs and 48 saddles", "hops": [{"hop": "from H on metal to a hydroxyl", "saddles_on_the_way": 2, "H_moves_Å": [2.67], "film's_change": {"furthest_move": "Zn by 0.87 Å", "move_over_0.5_Å": "1 Zn and 1 O", "bonds_broken": "1 In–O and 3 Zn–O", "bonds_made": "2 Zn–O"}, "saddle": {"its_unstable_mode_moves_most": "H", "hydrogen": [{"nearest_O_Å": 1.568, "its_metals": "In at 1.83 Å (3 O)", "Bader_charge_e": -0.07}], "atoms_within_3.5_Å_of_the_moving_H_xyz": "H 0.00 0.00 0.00; O 0.50 -0.52 1.39; In -1.80 -0.09 -0.34; Zn 0.34 -2.26 -0.25; In 1.13 1.59 1.80; O -1.65 -2.23 -0.24; O -2.45 0.07 1.59; O 2.29 -1.77 -0.48; Zn 2.62 0.03 -1.41; O 0.61 2.91 0.26; Zn 0.55 2.45 -1.63; O 2.82 0.94 0.36; In -0.26 -0.26 -3.06; O 1.41 1.00 -2.65; O 0.06 -2.20 -2.27; In 2.69 -0.93 1.47; In -1.00 -0.55 3.20", "imaginary_wavenumber_cm⁻¹": 1127}, "end": {"hydrogen_is": "a hydroxyl", "hydrogen": [{"nearest_O_Å": 0.965, "next_O_Å": 2.37, "between_those_O_Å": 3.27, "nearest_O's_metals": "In at 2.24 Å (6 O), In at 2.27 Å (6 O), In at 2.32 Å (6 O)", "Bader_charge_e": 0.52}], "trapped_electrons": {"of_the_highest_filled_level": "In with 3 O has 22% (and gains 0.76 e), In with 5 O has 10% (and gains 0.30 e)", "closest_of_those_metals": "In–In at 2.87 Å, against 3.36 in the perfect film"}}, "end_over_the_start_eV": {"r²SCAN": -0.24, "HSE06": -0.33, "DD-PBE0": -0.32, "HISS": -0.13, "HSE06, relaxed": -0.33}, "barrier_eV": {"r²SCAN": 1.04, "HSE06": 1.09, "DD-PBE0": 1.11, "HISS": 1.38, "HSE06, relaxed": 1.1}, "barrier's_range_across_methods": {"eV": 0.34, "percent_of_their_mean": 30}, "zero-point_change_eV": -0.1, "rates": {"100 °C": {"prefactor_THz": 830.0, "log10_of_the_rate_per_second": {"r²SCAN": 0.9, "HSE06": 0.2, "DD-PBE0": -0.1, "HISS": -3.7, "HSE06, relaxed": 0.1}, "range_in_decades": 4.6, "H's_rate_over_D's": 3.0}, "250 °C": {"prefactor_THz": 310.0, "log10_of_the_rate_per_second": {"r²SCAN": 4.5, "HSE06": 4.0, "DD-PBE0": 3.8, "HISS": 1.2, "HSE06, relaxed": 3.9}, "range_in_decades": 3.3, "H's_rate_over_D's": 2.0}, "400 °C": {"prefactor_THz": 210.0, "log10_of_the_rate_per_second": {"r²SCAN": 6.5, "HSE06": 6.1, "DD-PBE0": 6.0, "HISS": 4.0, "HSE06, relaxed": 6.1}, "range_in_decades": 2.5, "H's_rate_over_D's": 1.7}}}, {"hop": "from H on metal to a hydroxyl", "saddles_on_the_way": 2, "H_moves_Å": [2.7], "film's_change": {"furthest_move": "O by 1.24 Å", "move_over_0.5_Å": "3 O and 2 Zn", "bonds_broken": "1 In–O and 5 Zn–O", "bonds_made": "1 In–O and 3 Zn–O"}, "saddle": {"its_unstable_mode_moves_most": "H", "hydrogen": [{"nearest_O_Å": 1.517, "its_metals": "In at 1.87 Å (3 O), Zn at 2.09 Å (4 O)", "Bader_charge_e": -0.02}], "atoms_within_3.5_Å_of_the_moving_H_xyz": "H 0.00 0.00 0.00; O 0.68 1.25 0.52; In -1.33 -1.31 0.15; Zn 0.82 1.26 -1.45; O -0.96 1.93 -1.49; In 1.45 0.23 2.21; Zn -0.85 2.61 0.41; O 0.84 -1.94 1.91; O 1.74 -0.30 -2.27; In 0.06 -1.55 -2.65; O -2.11 -1.24 2.03; Zn -2.41 0.74 -1.98; O -3.14 -0.44 -0.51; O 3.14 -0.37 0.81; Zn 2.94 -1.24 -0.99; O -2.36 1.99 1.41", "imaginary_wavenumber_cm⁻¹": 963}, "end": {"hydrogen_is": "a hydroxyl", "hydrogen": [{"nearest_O_Å": 0.983, "next_O_Å": 1.89, "between_those_O_Å": 2.85, "nearest_O's_metals": "Zn at 2.00 Å (4 O), In at 2.13 Å (6 O), In at 2.43 Å (4 O)", "Bader_charge_e": 0.58}], "trapped_electrons": {"of_the_highest_filled_level": "In with 4 O has 17% (and gains 0.51 e), In with 5 O has 13% (and gains 0.36 e)", "closest_of_those_metals": "In–In at 2.90 Å, against 3.36 in the perfect film"}}, "end_over_the_start_eV": {"r²SCAN": -0.08, "HSE06": -0.04, "DD-PBE0": -0.01, "HISS": 0.31, "HSE06, relaxed": -0.07}, "barrier_eV": {"r²SCAN": 1.05, "HSE06": 1.14, "DD-PBE0": 1.16, "HISS": 1.46, "HSE06, relaxed": 1.14}, "barrier's_range_across_methods": {"eV": 0.41, "percent_of_their_mean": 34}, "zero-point_change_eV": -0.11, "rates": {"100 °C": {"prefactor_THz": 500.0, "log10_of_the_rate_per_second": {"r²SCAN": 0.5, "HSE06": -0.7, "DD-PBE0": -1.0, "HISS": -5.1, "HSE06, relaxed": -0.7}, "range_in_decades": 5.5, "H's_rate_over_D's": 2.6}, "250 °C": {"prefactor_THz": 200.0, "log10_of_the_rate_per_second": {"r²SCAN": 4.1, "HSE06": 3.3, "DD-PBE0": 3.1, "HISS": 0.2, "HSE06, relaxed": 3.3}, "range_in_decades": 3.9, "H's_rate_over_D's": 1.9}, "400 °C": {"prefactor_THz": 130.0, "log10_of_the_rate_per_second": {"r²SCAN": 6.2, "HSE06": 5.6, "DD-PBE0": 5.4, "HISS": 3.2, "HSE06, relaxed": 5.6}, "range_in_decades": 3.1, "H's_rate_over_D's": 1.7}}, "notes": ["At the end, in r²SCAN, the highest filled level lies over the conduction edge or within 0.3 eV of it, so in a larger cell the band may take its electrons."]}, {"hop": "from H on metal to a hydroxyl", "saddles_on_the_way": 2, "H_moves_Å": [2.46], "film's_change": {"furthest_move": "Zn by 1.11 Å", "move_over_0.5_Å": "3 Zn and 1 O", "bonds_broken": "1 In–O and 3 Zn–O", "bonds_made": "3 Zn–O"}, "saddle": {"its_unstable_mode_moves_most": "H", "hydrogen": [{"nearest_O_Å": 1.415, "next_O_Å": 2.64, "between_those_O_Å": 3.24, "nearest_O's_metals": "Zn at 1.99 Å (4 O), Zn at 2.03 Å (5 O), Zn at 2.05 Å (4 O), Zn at 2.11 Å (5 O)", "its_metals": "In at 2.00 Å (3 O), Zn at 2.02 Å (4 O), Zn at 2.18 Å (4 O)", "Bader_charge_e": 0.01}], "atoms_within_3.5_Å_of_the_moving_H_xyz": "H 0.00 0.00 0.00; O -0.17 1.34 -0.42; In -0.61 -1.57 1.07; Zn 1.78 0.93 -0.27; Zn -1.84 0.38 -1.12; In 0.72 -1.77 -1.68; O -2.50 -0.73 0.44; O -0.78 -0.44 -2.49; O 1.70 1.39 1.61; Zn -0.07 2.31 1.45; O 2.48 -0.56 -1.33; O -1.62 1.73 2.38; Zn -0.14 3.07 -1.48; O -1.47 -2.78 -1.45", "imaginary_wavenumber_cm⁻¹": 1223}, "end": {"hydrogen_is": "a hydroxyl", "hydrogen": [{"nearest_O_Å": 0.989, "next_O_Å": 1.64, "between_those_O_Å": 2.61, "nearest_O's_metals": "Zn at 1.92 Å (5 O), Zn at 1.96 Å (4 O), Zn at 2.14 Å (5 O)", "Bader_charge_e": 0.61}], "trapped_electrons": {"of_the_highest_filled_level": "In with 3 O has 23% (and gains 0.71 e), In with 5 O has 11% (and gains 0.30 e)", "closest_of_those_metals": "In–In at 2.85 Å, against 3.36 in the perfect film"}}, "end_over_the_start_eV": {"r²SCAN": -0.06, "HSE06": -0.12, "DD-PBE0": -0.1, "HISS": 0.18, "HSE06, relaxed": -0.12}, "barrier_eV": {"r²SCAN": 1.14, "HSE06": 1.21, "DD-PBE0": 1.24, "HISS": 1.59, "HSE06, relaxed": 1.22}, "barrier's_range_across_methods": {"eV": 0.45, "percent_of_their_mean": 35}, "zero-point_change_eV": -0.14, "rates": {"100 °C": {"prefactor_THz": 3000.0, "log10_of_the_rate_per_second": {"r²SCAN": 0.1, "HSE06": -0.9, "DD-PBE0": -1.2, "HISS": -6.0, "HSE06, relaxed": -1.0}, "range_in_decades": 6.0, "H's_rate_over_D's": 3.8}, "250 °C": {"prefactor_THz": 750.0, "log10_of_the_rate_per_second": {"r²SCAN": 3.9, "HSE06": 3.2, "DD-PBE0": 3.0, "HISS": -0.4, "HSE06, relaxed": 3.1}, "range_in_decades": 4.3, "H's_rate_over_D's": 2.2}, "400 °C": {"prefactor_THz": 440.0, "log10_of_the_rate_per_second": {"r²SCAN": 6.1, "HSE06": 5.6, "DD-PBE0": 5.4, "HISS": 2.8, "HSE06, relaxed": 5.5}, "range_in_decades": 3.4, "H's_rate_over_D's": 1.8}}}]}], "note_on_the_runs": "A run of rough relaxations has up to four, with the time of all and the steps of the longest.", "run_times": ["rough r²SCAN relaxations of a search, in our DFT code, 16 runs (162 atoms): 288 to 682 s each on 8 vCPUs (AMD EPYC, Intel Xeon).", "rough r²SCAN bands, with their saddles and descents, in our DFT code, 35 runs (162 atoms): 329 to 2,796 s each on 8 vCPUs (AMD EPYC, Intel Xeon).", "r²SCAN saddle search and single point, in our DFT code, 3 runs (162 atoms): 272 to 312 s each on 8 vCPUs (AMD EPYC).", "single points in HSE06, DD-PBE0, HISS, with the search for lower states, in our DFT code, 6 runs (162 atoms): 35 to 43 s each on one H200.", "HSE06 saddle search and single point, in our DFT code, 3 runs (162 atoms): 24 to 33 s each on one H200.", "r²SCAN relaxation and single point, in our DFT code, 3 runs (162 atoms): 241 to 326 s each on 8 vCPUs (AMD EPYC).", "HSE06 relaxation and single point, in our DFT code, 3 runs (162 atoms): 20 to 23 s each on one H200.", "the whole cell's rough r²SCAN force constants, by finite differences, in our DFT code, 4 runs (162 atoms): 160 to 192 s each on one H200."]}